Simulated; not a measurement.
{"material": "I4₁/amd Sn(101) on Pm-3m K₃AuO(110)", "family": "metals on semiconductors and insulators", "design": {"substrate": "K3AuO", "film": "Sn", "fit": 1}, "method": "One abrupt interface between two stoichiometric slabs in vacuum, at 0 K, with the film strained to the substrate. Indices are on the axes of each space group's standard setting. Each crystal was relaxed beforehand in r²SCAN+rVV10 in VASP. The learned potential PET-MAD ranked its faces and endings, and with D3 chose the arrangement, and but for magnetic metals and some other magnets set the film's thinning and inner displacements and each slab's far face, which DFT holds as they are. r²SCAN+rVV10 in our DFT code (PAW, 480 eV, dipole correction) relaxed up to 6 Å on each side of the interface, and the same atoms of each slab alone, for up to three pairs of endings. The values are those of the pair with the highest work of separation less the cost of its two cuts, which is the potential's less what the bare slabs gain in DFT. Band edges are those of the unstrained bulk crystals in HSE06, plus any spin–orbit shift from r²SCAN in VASP, lined up by the atoms' potentials in each slab's middle, and followed to the interface along any field there.", "check_against_measurements": {"summary": "The barriers were compared with published measurements on 249 pairs, whatever face was measured and with a pair's two barriers related by its measured gap, and were 0.45 eV off for electrons and 0.53 for holes (root mean square), with the largest misses on wide gaps. Their differences between two substrates under one metal beat predicting none, though for electrons only narrowly without the gaps of over 5 eV, but those between two metals on one substrate didn't: they were 0.44 eV off against 0.38, though 70% of those measured at 0.2 eV or more had the right sign. The works were compared with those of 62 pairs, mostly from liquid drops on ceramics or glass and then raised by 28% (the median by which the solid metals' calculated surface energies exceed their liquids' measured surface tensions), and were 0.76 J/m² too high on average, most of all on nitrides, SiC and diamond, and their differences were worse than predicting none (1.04 against 0.54 J/m²). The dipole is unchecked. Where two metals' barriers were calculated to differ by 0.65 eV or more, the measured difference was typically a third of that, so a ranking of metals is the calculation's, and may not hold in real contacts. The 25 electron barriers that were calculated at 0.6 eV or less, with 1.5 eV or more for holes, were 0.5 eV too low on average. About a fifth of the library was added after this comparison: most of its magnets, ordered alloys and semimetals, every crystal of over 24 atoms, and those with Pr, Nd or a noble gas. Eleven electron barriers with those metals, seven of them Cr's, were then 0.77 eV off, or 0.43 without Cr on BN, which was 2.2 eV too low. Three more were stopped unfinished.", "properties": {"electron barrier": {"bar": "missed, with an error in a change of substrate of 0.63 eV, against a bar of 0.40 and 1.31 for predicting no change", "least_change_taken_as_resolved": "0.65 eV"}, "hole barrier": {"bar": "missed, with an error in a change of substrate of 0.80 eV, against a bar of 0.40 and 1.71 for predicting no change", "least_change_taken_as_resolved": "0.8 eV"}}, "failed": {"a barrier's change between two metals on one substrate": "an error of 0.44 eV, against a bar of 0.40 and 0.38 for predicting no change", "work of separation": "an error in a change of 1.04 J/m², against a bar of 0.45 and 0.54 for predicting no change"}}, "known_limit": "Against measurements of liquid metals on crystals with a gap, this method's works of separation did worse than predicting no change. They are those of ideal, clean faces, and can be many times the measured ones, above all on diamond, SiC and nitrides.", "warnings": ["Nothing tests how far the two crystals would react in time, or whether this interface could be grown. Other faces, endings or oxygen contents can give very different values."], "caution": "Some of these results are doubtful; see the notes after them.", "substrate": {"formula": "K3AuO", "space_group": "Pm-3m", "lattice_lengths_A": [5.185, 5.185, 5.185], "face": "(110)", "cells_in_the_ending": 1, "outer_planes_before_relaxing": "K, KAuO at 1.8 Å (the cut goes through a plane of K₂, and leaves it partly filled, with K)", "on_the_relaxed_bare_face": "each element's outermost atom lies at a depth of 0.0 Å for K, 1.4 Å for O and 1.6 Å for Au", "hse06_gap_eV": 1.41, "r2scan_rvv10_gap_without_spin_orbit_coupling_eV": 0.65, "spin_orbit_coupling_included": true, "bare_ionisation_energy_eV": 2.37, "bare_electron_affinity_eV": 0.96}, "film": {"formula": "Sn", "space_group": "I4_1/amd", "lattice_lengths_A": [5.836, 5.836, 3.185], "face": "(101)", "cells_in_the_ending": 1, "outer_planes_before_relaxing": "Sn, Sn at 0.7 Å, Sn at 2.8 Å", "note": "The lattice lengths are the unstrained crystal's, and the bare levels the strained film's.", "bare_work_function_eV": 4.45}, "fit": "4 cells of Sn(101) on 2 of K₃AuO(110), with [1-1-1] along [1-11], in 76.1 Å² and 100 atoms; the film is strained by +2.2% and −4.1% in the plane and +1.5% along its normal", "values": {"electron_barrier_eV": 0.04, "hole_barrier_eV": 1.37, "work_of_separation_J_per_m2": 0.95, "shortest_distance_across_A": 2.04, "interface_dipole_eV": 3.46}, "standard_errors": {"electron_barrier_eV": 0.2, "hole_barrier_eV": 0.2, "interface_dipole_eV": 0.2}, "definitions": {"electron_barrier_eV": "The substrate's conduction edge less the Fermi level.", "hole_barrier_eV": "The Fermi level less the substrate's valence edge.", "work_of_separation_J_per_m2": "The energy to part the interface into two relaxed slabs, with the film still strained.", "shortest_distance_across_A": "The shortest distance between an atom of the substrate and one of the film.", "interface_dipole_eV": "How far joining raises the film's levels against the substrate's, from where a common vacuum level puts them.", "standard_errors": "Rough allowances for tied endings, a field in a slab, charge in r²SCAN's bands or a semimetal's gap on the k-mesh. They aren't statistical, and leave out the method's own error."}, "search": ["the learned potential PET-MAD, with D3's dispersion, relaxed 32 placings, and has a work of separation of 1.04 J/m² for this one", "K₃AuO ends, before relaxing and in one cell of its face, in K, KAuO at 1.8 Å (the cut goes through a plane of K₂, and leaves it partly filled, with K)", "Sn ends, before relaxing and in one cell of its face, in Sn, Sn at 0.7 Å, Sn at 2.8 Å"], "other_endings": [], "bonding": "shortest distance across 2.04 Å (Sn–O, the film's atom first); contacts within 1.17 times their covalent radii and 0.7 Å of both atoms' shortest: Sn–O 2.6 per nm² at 2.04 Å, Sn–Au 1.3 per nm² at 2.84 Å, Sn–K 14.5 per nm² at 3.31–3.98 Å", "structure": {"cell_A": [[5.185, 7.333, 0.0], [-5.185, 7.333, 0.0], [0.0, 0.0, 50.4]], "symbols": "K K Au O K K K Au O K K K Au O K K K Au O K K K Au O K K K Au O K K K Au O K K K Au O K K K Au O K K K Au O K K K Au O K K K Au O K Sn Sn Sn Sn Sn Sn Sn Sn Sn Sn Sn Sn Sn Sn Sn Sn Sn Sn Sn Sn Sn Sn Sn Sn Sn Sn Sn Sn Sn Sn Sn Sn Sn Sn Sn Sn Sn Sn Sn Sn", "substrate_atoms": 60, "positions_from_the_learned_potential_A": [[-2.6, 9.4, 7.68], [0.0, 14.29, 9.04], [-0.0, 3.42, 9.32], [-2.6, 7.41, 9.07], [2.59, 5.34, 10.74], [-2.59, 8.98, 11.12], [0.0, 3.67, 12.75], [0.0, 0.0, 12.75], [-2.59, 11.0, 12.75], [-2.59, 9.17, 14.58], [2.59, 5.5, 14.58], [0.0, 0.0, 16.42], [0.0, 3.67, 16.42], [-2.59, 7.33, 16.42], [2.59, 5.5, 18.25], [-2.59, 9.17, 18.25], [0.0, 3.67, 20.08], [0.0, 0.0, 20.08], [2.59, 3.67, 20.08], [-2.59, 9.17, 21.92], [2.59, 5.5, 21.92], [-0.01, 0.07, 23.55], [0.0, 3.67, 23.92], [-2.59, 7.33, 23.76], [2.67, 5.47, 25.59], [-2.51, 9.13, 25.49], [0.05, 3.66, 27.78], [0.09, 0.33, 26.75], [2.69, 4.36, 28.16], [2.84, 7.07, 28.59], [2.59, 9.4, 7.68], [0.0, 6.96, 9.04], [-0.0, 10.75, 9.32], [2.59, 7.41, 9.07], [-2.6, 5.34, 10.74], [2.59, 8.98, 11.12], [-0.0, 11.0, 12.75], [0.0, 7.33, 12.75], [2.59, 11.0, 12.75], [2.59, 9.17, 14.58], [-2.59, 5.5, 14.58], [0.0, 7.33, 16.42], [0.0, 11.0, 16.42], [2.59, 7.33, 16.42], [-2.59, 5.5, 18.25], [2.59, 9.17, 18.25], [0.0, 11.0, 20.08], [0.0, 7.33, 20.08], [2.59, 11.0, 20.08], [2.59, 9.17, 21.92], [-2.59, 5.5, 21.92], [0.02, 7.27, 23.66], [-0.02, 10.97, 23.91], [2.6, 7.35, 23.84], [-2.65, 5.44, 25.4], [2.52, 9.19, 25.61], [-0.14, 10.47, 27.96], [-0.14, 7.19, 27.09], [2.48, 10.93, 28.18], [-3.04, 6.27, 28.61], [-1.4, 9.46, 42.72], [2.37, 10.5, 41.77], [-0.05, 9.86, 39.99], [-1.51, 3.57, 38.97], [1.41, 10.35, 37.09], [-1.34, 9.55, 36.17], [-2.39, 3.41, 34.38], [-0.05, 10.05, 33.33], [-0.2, 4.64, 31.19], [2.5, 10.7, 30.2], [-0.1, 3.96, 42.72], [-1.51, 12.34, 41.77], [1.24, 4.36, 39.99], [-0.21, 12.74, 38.97], [2.71, 4.84, 37.09], [-0.04, 4.05, 36.17], [-0.99, 12.84, 34.1], [1.44, 4.5, 33.6], [0.19, 12.72, 31.27], [2.66, 4.2, 30.17], [-3.99, 5.79, 42.72], [-0.22, 6.84, 41.77], [-2.65, 6.19, 39.99], [1.09, 7.24, 38.97], [-1.18, 6.68, 37.09], [-3.93, 5.88, 36.17], [0.2, 7.09, 34.37], [-2.45, 6.16, 33.17], [1.69, 8.28, 31.74], [-0.28, 7.28, 29.96], [2.49, 7.63, 42.72], [-4.11, 8.67, 41.77], [3.84, 8.03, 39.99], [-2.8, 9.07, 38.97], [0.11, 1.18, 37.09], [2.55, 7.71, 36.17], [-3.51, 8.9, 34.3], [4.16, 8.34, 33.22], [-2.26, 8.88, 31.38], [0.15, 1.06, 30.54]], "relaxed_positions_A": [[-2.6, 9.4, 7.68], [0.0, 14.29, 9.04], [-0.0, 3.42, 9.32], [-2.6, 7.41, 9.07], [2.59, 5.34, 10.74], [-2.59, 8.98, 11.12], [0.0, 3.67, 12.75], [0.0, 0.0, 12.75], [-2.59, 11.0, 12.75], [-2.59, 9.17, 14.58], [2.59, 5.5, 14.58], [0.0, 0.0, 16.42], [0.0, 3.67, 16.42], [-2.59, 7.33, 16.42], [2.59, 5.5, 18.25], [-2.59, 9.17, 18.25], [0.0, 3.67, 20.08], [0.0, 0.0, 20.08], [2.59, 3.67, 20.08], [-2.59, 9.17, 21.92], [2.59, 5.5, 21.92], [0.01, 0.05, 23.53], [0.0, 3.63, 23.87], [-2.59, 7.33, 23.77], [2.66, 5.45, 25.54], [-2.47, 9.14, 25.56], [0.02, 3.68, 27.72], [0.01, 0.43, 26.66], [2.73, 4.13, 27.97], [2.89, 6.82, 28.53], [2.59, 9.4, 7.68], [0.0, 6.96, 9.04], [-0.0, 10.75, 9.32], [2.59, 7.41, 9.07], [-2.6, 5.34, 10.74], [2.59, 8.98, 11.12], [0.0, 11.0, 12.75], [0.0, 7.33, 12.75], [2.59, 11.0, 12.75], [2.59, 9.17, 14.58], [-2.59, 5.5, 14.58], [0.0, 7.33, 16.42], [0.0, 11.0, 16.42], [2.59, 7.33, 16.42], [-2.59, 5.5, 18.25], [2.59, 9.17, 18.25], [0.0, 11.0, 20.08], [0.0, 7.33, 20.08], [2.59, 11.0, 20.08], [2.59, 9.17, 21.92], [-2.59, 5.5, 21.92], [0.01, 7.24, 23.7], [0.02, 10.99, 23.82], [2.6, 7.33, 23.77], [-2.62, 5.47, 25.52], [2.49, 9.14, 25.54], [0.02, 10.54, 27.9], [-0.05, 7.23, 27.16], [2.52, 11.33, 28.12], [-3.05, 6.64, 28.59], [-1.52, 9.41, 42.83], [2.26, 10.46, 41.88], [-0.17, 9.81, 40.09], [-1.62, 3.52, 39.08], [1.29, 10.3, 37.2], [-1.45, 9.5, 36.27], [-2.51, 3.39, 34.5], [-0.03, 9.7, 33.33], [0.04, 4.77, 31.07], [2.56, 11.16, 30.15], [-0.22, 3.91, 42.83], [-1.63, 12.29, 41.88], [1.13, 4.31, 40.09], [-0.33, 12.69, 39.08], [2.59, 4.8, 37.2], [-0.16, 4.0, 36.27], [-0.95, 12.53, 33.95], [1.37, 4.48, 33.67], [0.04, 12.73, 31.11], [2.7, 3.97, 30.0], [-4.11, 5.75, 42.83], [-0.33, 6.79, 41.88], [-2.76, 6.15, 40.09], [0.97, 7.19, 39.08], [-1.3, 6.63, 37.2], [-4.05, 5.83, 36.27], [0.05, 7.01, 34.56], [-2.58, 6.15, 33.41], [2.01, 8.64, 31.4], [-0.16, 7.43, 29.99], [2.37, 7.58, 42.83], [-4.22, 8.63, 41.88], [3.72, 7.98, 40.09], [-2.92, 9.02, 39.08], [-0.0, 1.13, 37.2], [2.44, 7.67, 36.27], [-3.72, 8.88, 34.4], [3.94, 8.16, 33.54], [-2.3, 8.78, 31.46], [-0.04, 1.07, 30.72]], "largest_force_eV_per_A": 0.043}, "notes_on_the_results": {"warnings": ["K₃AuO's bare levels, and so the dipole, are those of its partly filled plane, and may be far from a real surface's. So may the line-up, where the crystals hardly bond.", "The Fermi level has reached r²SCAN's own conduction band, whose carriers hold it back, so the barriers are less sure. The edges are read just behind the relaxed atoms.", "The joined cell has rearranged, moving an atom of K in K₃AuO by 1.5 Å and an atom of Sn in Sn by 1.4 Å, and another search could end elsewhere."]}, "run_times": ["structure search with the learned potential PET-MAD and D3 (100 atoms): 145 s on 16 vCPUs (AMD EPYC).", "r²SCAN+rVV10 potentials and edges of a bulk crystal in our DFT code (5 atoms): 5 s on 16 vCPUs (AMD EPYC).", "HSE06 band edges of a bulk crystal in our DFT code (5 atoms): 5 s on 16 vCPUs (AMD EPYC).", "r²SCAN+rVV10 relaxation of a slab in our DFT code, 3 runs (40 to 100 atoms): 55 to 610 s each on 16 vCPUs (Intel Xeon).", "r²SCAN+rVV10 single point of a slab in our DFT code, 3 runs (40 to 100 atoms): 53 to 571 s each on 16 vCPUs (Intel Xeon)."]}